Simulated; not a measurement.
{"formula": "Hf3Pd2PtAl3", "space_group": "P-6", "property": "orbital make-up of the electronic states", "method": {"name": "r²SCAN, with Löwdin's projections of the states", "program": "our DFT code", "known_error": "In our tests on 61 crystals, our DFT code and VASP agreed within 0.05 eV on a centre and 1 point on a share nine times in ten, but another choice of orbitals often changes a share by 10 to 60% of itself, and typically moves a centre by 0.1 eV, or by 0.3 for an early metal's d and 0.7 for a metal's p."}, "notes": ["Our DFT code projects the states on free atoms' orbitals, made orthogonal by Löwdin's method, and our own script averages over energy, so counts and shares are approximate.", "A shell's centre is the mean energy of the middle 80% of its filled states, over all its element's atoms, and its marks are the means around their 10% and 90% points. Its count includes its share of the bonds, so a formally empty shell has one too.", "Energies are from the Fermi level, and states are counted down to −12 eV, or −17 for Hf 5d and Al 3p. A shell may have gaps between its marks, so its centre is a mean and needn't be a level. Weight in a distant band can pull a mark far out, and the centre too.", "Densities of states are of both spins, and are converged to about 5%, except beside narrow peaks and in dips. Those at the Fermi level are averaged over about 0.1 eV, so beside a steep edge they take in its tail.", "The rest of the states lies in shells that aren't named, such as most elements' outer s, or in no orbital, as between the atoms. Most metals' empty p shells aren't projected on, so their neighbours' counts and shares take in part of that weight.", "These states are calculated without spin–orbit coupling, which would split Hf 5d and Pt 5d."], "structure": {"cell": {"a": 7.126, "c": 7.082}, "sites": [["Hf", "3j", 0.0208, 0.4161, 0], ["Hf", "3k", 0.4191, 0.0244, 0.5], ["Pd", "1a", 0, 0, 0], ["Pd", "1b", 0, 0, 0.5], ["Pd", "2h", "1/3", "2/3", 0.2811], ["Pt", "2i", "2/3", "1/3", 0.2187], ["Al", "6l", 0.0015, 0.743, 0.2497]], "relaxed_in": "r²SCAN", "starting_structure": "a guess, made by putting other elements into another crystal's structure, and relaxing or resizing it with learned potentials"}, "values": {"filled_shells": {"Hf 5d": {"electrons_per_atom": 2.9, "centre_eV": -2.65, "lower_mark_eV": -5.9, "upper_mark_eV": -0.4}, "Pd 4d": {"electrons_per_atom": 9.2, "centre_eV": -4.23, "lower_mark_eV": -5.4, "upper_mark_eV": -2.7}, "Pt 5d": {"electrons_per_atom": 8.8, "centre_eV": -4.38, "lower_mark_eV": -5.6, "upper_mark_eV": -2.7}, "Al 3p": {"electrons_per_atom": 2.4, "centre_eV": -3.09, "lower_mark_eV": -6.6, "upper_mark_eV": -0.5}}, "states_at_the_fermi_level_per_eV_per_atom": 0.47, "mean_states_per_eV_per_atom_in_ranges_from_the_fermi_level": {"−1.5 to 0 eV": 0.57, "−0.3 to 0 eV": 0.47, "0 to 0.3 eV": 0.24, "0 to 1.5 eV": 0.48}, "shares_at_the_fermi_level_percent": {"Hf 5d": 56, "Al 3p": 19, "Pd 4d": 7, "Pt 5d": 5, "the rest": 12}, "states_at_the_fermi_level_per_eV_per_atom_of_its_element": {"Hf 5d": 0.79, "Pd 4d": 0.15, "Pt 5d": 0.2, "Al 3p": 0.27}}, "ground_state": {"method": "r²SCAN", "program": "our DFT code", "energy_above_hull_meV_per_atom": 0, "magnetic_order": "none"}, "notes_on_the_results": {"notes": ["Within 1.5 eV of the Fermi level the density of states, per eV and atom and averaged over about 0.1 eV, is highest (0.81) at the upper end of that range. Within 1.5 eV of the Fermi level it is lowest (0.14) at +0.30 eV."]}, "run_times": {"this_property": ["Our DFT code, r²SCAN single point with density of states (18 atoms, 180 k-points, 1,210-point k-mesh for the density of states): 2.5 min on 16 vCPUs (Intel Xeon)."]}}